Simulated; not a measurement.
{"series": "Wet etching by H₃O⁺ (hydrolysis), with 3 further water molecules: M(OH)₃–OSi(OH)₃", "what_changes": "the element M", "about": "These values are gathered from the members' own records, and the series may have further members that aren't given here. A pair of members is compared in the methods that have both. The methods disagree on it if two put it in opposite orders, each by more than any stated margin, and it's otherwise too close to tell if one is within that margin. Signs are counted likewise. A percentage is null where the mean size is within the margin. Agreement between methods doesn't show that they're right.", "quantities": [{"quantity": "the free-energy barrier at 25 °C, in kJ/mol, as the largest rise from the separate reactants, their complex or an intermediate", "methods_and_checks": ["Each cluster is a free molecule, whose name gives the bond that breaks after a dash, or as atoms 1 and 2 of its SMILES, and one step's rate isn't a film's etch rate. The functionals' values are def2-TZVPD single points by PySCF 2.15.1, in SMD water unless another continuum is named, on B3LYP-D4's structures, which a learned potential proposed, and with B3LYP-D4's vibrations. Any CCSD(T) is Psi4 1.11's DLPNO, with MP2's correction to the basis limit and ωB97M-V's solvation. The separate reactants are the cluster alone, and the etchant with its waters, each at 1 mol/L but for water, which is pure. Every method's barrier is along the path whose top is the lowest found by ωB97M-V, though it may start from a minimum beside that path, and every method's highest free energy is on that same path, which needn't be the lowest by the other methods. These calculations missed their check against measurements. ωB97M-V's barriers are 13 kJ/mol (17%) off on average for molecules in water, and order 49 of 53 clearly different pairs rightly, but its differences are about as far off as the measured ones are large. Against films' etch rates it's 27 kJ/mol (30%) off for Si, Ge and their compounds, and 44 (54%) too low for metals' oxides. It orders only 24 of 35 clear pairs of films rightly, and wrongly makes nitride faster than silica in dilute HF, and Ge slower than Si in H₂O₂.", {"for": ["Si(OH)₃–OSi(OH)₃", "Ge(OH)₃–OSi(OH)₃"], "about": "H₃O⁺ has to stay beside the bond, and one of its own few waters attacks, so its barrier is probably higher than in a bath. "}, "Water's own path also runs in such a bath, so a barrier above water's doesn't mean that this etchant slows the step.", {"for": ["Sn(OH)₃–OSi(OH)₃", "Ti(OH)₃–OSi(OH)₃", "Zr(OH)₃–OSi(OH)₃", "Hf(OH)₃–OSi(OH)₃"], "about": "A metal starts with at most four neighbours here, fewer than it has in many solids, and so may react far more easily than its film. Its levels include its uptake of water, which is taken to be fast, so they aren't like for like with a nonmetal's. It can take up only the case's own few waters, which it shares with any second metal, so it may still have too few."}], "members": [{"member": "Si(OH)₃–OSi(OH)₃", "note": "Associative.", "PBE0-D3(BJ)": 89.9, "r²SCAN-D4": 83.6, "LC-ωPBE-D3(BJ)": 90.8, "CCSD(T)": 94.7, "ωB97M-V in C-PCM": 87.2}, {"member": "Ge(OH)₃–OSi(OH)₃", "note": "Associative.", "PBE0-D3(BJ)": 62.9, "r²SCAN-D4": 56.8, "LC-ωPBE-D3(BJ)": 71.2, "ωB97M-V in C-PCM": 72.7}, {"member": "Sn(OH)₃–OSi(OH)₃", "note": "Hydrolysis.", "ωB97M-V": 45.2, "PBE0-D3(BJ)": 39.6, "r²SCAN-D4": 44.9, "LC-ωPBE-D3(BJ)": 44.6, "ωB97M-V in C-PCM": 57.7}, {"member": "Ti(OH)₃–OSi(OH)₃", "note": "Hydrolysis.", "ωB97M-V": 33.8, "PBE0-D3(BJ)": 33.6, "r²SCAN-D4": 31.6, "LC-ωPBE-D3(BJ)": 29.0, "ωB97M-V in C-PCM": 44.5}, {"member": "Zr(OH)₃–OSi(OH)₃", "note": "Hydrolysis.", "ωB97M-V": 63.7, "PBE0-D3(BJ)": 53.7, "r²SCAN-D4": 57.0, "LC-ωPBE-D3(BJ)": 59.8, "ωB97M-V in C-PCM": 85.6}, {"member": "Hf(OH)₃–OSi(OH)₃", "note": "Hydrolysis.", "ωB97M-V": 53.9, "PBE0-D3(BJ)": 59.3, "r²SCAN-D4": 52.3, "LC-ωPBE-D3(BJ)": 57.0, "ωB97M-V in C-PCM": 59.7}]}, {"quantity": "the path's highest free energy above the separate reactants at 25 °C, in kJ/mol", "methods_and_checks": ["Each cluster is a free molecule, whose name gives the bond that breaks after a dash, or as atoms 1 and 2 of its SMILES, and one step's rate isn't a film's etch rate. The functionals' values are def2-TZVPD single points by PySCF 2.15.1, in SMD water unless another continuum is named, on B3LYP-D4's structures, which a learned potential proposed, and with B3LYP-D4's vibrations. Any CCSD(T) is Psi4 1.11's DLPNO, with MP2's correction to the basis limit and ωB97M-V's solvation. The separate reactants are the cluster alone, and the etchant with its waters, each at 1 mol/L but for water, which is pure. Every method's barrier is along the path whose top is the lowest found by ωB97M-V, though it may start from a minimum beside that path, and every method's highest free energy is on that same path, which needn't be the lowest by the other methods. These calculations missed their check against measurements. ωB97M-V's barriers are 13 kJ/mol (17%) off on average for molecules in water, and order 49 of 53 clearly different pairs rightly, but its differences are about as far off as the measured ones are large. Against films' etch rates it's 27 kJ/mol (30%) off for Si, Ge and their compounds, and 44 (54%) too low for metals' oxides. It orders only 24 of 35 clear pairs of films rightly, and wrongly makes nitride faster than silica in dilute HF, and Ge slower than Si in H₂O₂.", {"for": ["Si(OH)₃–OSi(OH)₃", "Ge(OH)₃–OSi(OH)₃"], "about": "H₃O⁺ has to stay beside the bond, and one of its own few waters attacks, so its barrier is probably higher than in a bath. "}, "Water's own path also runs in such a bath, so a barrier above water's doesn't mean that this etchant slows the step.", {"for": ["Sn(OH)₃–OSi(OH)₃", "Ti(OH)₃–OSi(OH)₃", "Zr(OH)₃–OSi(OH)₃", "Hf(OH)₃–OSi(OH)₃"], "about": "A metal starts with at most four neighbours here, fewer than it has in many solids, and so may react far more easily than its film. Its levels include its uptake of water, which is taken to be fast, so they aren't like for like with a nonmetal's. It can take up only the case's own few waters, which it shares with any second metal, so it may still have too few."}], "members": [{"member": "Si(OH)₃–OSi(OH)₃", "PBE0-D3(BJ)": 89.9, "r²SCAN-D4": 83.6, "LC-ωPBE-D3(BJ)": 90.8, "CCSD(T)": 94.7, "ωB97M-V in C-PCM": 87.2}, {"member": "Ge(OH)₃–OSi(OH)₃", "PBE0-D3(BJ)": 62.9, "r²SCAN-D4": 56.8, "LC-ωPBE-D3(BJ)": 71.2, "ωB97M-V in C-PCM": 72.7}, {"member": "Sn(OH)₃–OSi(OH)₃", "ωB97M-V": 2.2, "PBE0-D3(BJ)": 7.3, "r²SCAN-D4": -1.5, "LC-ωPBE-D3(BJ)": 8.2, "ωB97M-V in C-PCM": 5.9}, {"member": "Ti(OH)₃–OSi(OH)₃", "ωB97M-V": 25.6, "PBE0-D3(BJ)": 33.6, "r²SCAN-D4": 31.6, "LC-ωPBE-D3(BJ)": 26.3, "ωB97M-V in C-PCM": 30.4}, {"member": "Zr(OH)₃–OSi(OH)₃", "ωB97M-V": 3.4, "PBE0-D3(BJ)": 7.9, "r²SCAN-D4": 1.1, "LC-ωPBE-D3(BJ)": 7.6, "ωB97M-V in C-PCM": 3.3}, {"member": "Hf(OH)₃–OSi(OH)₃", "ωB97M-V": -11.6, "PBE0-D3(BJ)": 8.2, "r²SCAN-D4": -8.4, "LC-ωPBE-D3(BJ)": -0.2, "ωB97M-V in C-PCM": -24.8}]}]}